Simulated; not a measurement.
{"property": "how strain changes a point defect's energies", "host": "polar Hf0.5Zr0.5O2 with its cations ordered", "formula": "HfZrO4", "defect": "a vacancy of Hf paired with an interstitial H", "symbol": "v_Hf–H_i", "method": "Plane-wave PAW DFT, in a supercell of 144 sites with one k-point away from Γ, Gaussian smearing of 0.01 eV and no symmetry, at 0 K and without vibrations, dispersion or spin–orbit coupling. Each charge starts from its own lowest site, structure and spin, which a search of many sites, rebonded shapes and random moves had found in r²SCAN and HSE06, without strain and with an older build. HSE06 relaxed the atoms to 0.005 eV/Å without strain, and to 0.01 at each strain of the series. DD-r²SCAN and r²SCAN each moved the atoms again, without strain. Each method has its own lattice and elastic constants, and its cutoff's middle is 510 eV in HSE06, 570 eV in DD-r²SCAN and 570 eV in r²SCAN. DD-r²SCAN is a dielectric-dependent global hybrid on r²SCAN, whose 20.5% of exact exchange is the inverse of r²SCAN's optical permittivity. Each relaxed cell was searched for lower electronic states. A strained one starts from the unstrained structure and magnetic order, so another form may come lower under strain. Dipoles come from the stress less the perfect supercell's, averaged over the defect's own symmetry. Charged formation energies have Kumagai and Oba's correction, with r²SCAN's static permittivity and its slope in the strain. Their dipoles take the band edge's own slope, in place of the program's estimated offset.", "known_error": "Against measurements, and as a share of their mean size, HSE06 missed the volumes of 12 dopants in Si, Ge, GaAs and diamond by 20% on average, the pressure shifts of 16 levels in Si, Ge, GaAs and InP by 19%, and the traceless dipoles of 6 defects in Si and diamond by 26%, with every clear sign right. Most of those levels' shifts are largely the band's own. No other host was checked, and so no oxide or nitride.", "definitions": "Strain and stress are positive in tension. The conventional cell's a lies along x and its b in the plane of x and y, and tensors are listed as xx, yy, zz, yz, xz and xy. The elastic dipole is minus the formation energy's slope in the strain, with the atoms' chemical potentials fixed. The relaxation volume is that energy's slope in the pressure, where 1 Å³ is 6.24 meV/GPa. It's the crystal's change of volume at a fixed number of sites. An atom's listed neighbours are only its nearest, and may leave out bonds that are over about a tenth longer. So these volumes and the series leave out the new site that a vacancy's atom may take elsewhere, which its formation volume and enthalpy would include. A charged defect's values depend on where its electrons go, and have the Fermi level tied to the valence band's top unless they name the conduction band. Where a strain splits either edge, dipoles and slopes take its mean, while the series takes the highest valence state and the lowest conduction one. Under biaxial strain the crystal is a film on the named plane with a free face, and under uniaxial stress a bar along the named direction with free sides, both by linear elasticity. The values hold only for the printed form and its copies under the host's symmetry. Any form on an unlike site or along an unlike bond wasn't strained, though it can lie close in energy and have slopes of the other sign.", "notes": ["By the search it can also take the charge -5, 0, +1 and +2, at which it wasn't strained."], "host_crystal": {"space_group": "Pc", "a_b_c_Å": {"HSE06": [5.256, 5.046, 5.072], "DD-r²SCAN": [5.242, 5.034, 5.059], "r²SCAN": [5.265, 5.051, 5.078]}, "β_in_HSE06_degrees": 90.2, "volume_per_atom_Å3": {"HSE06": 11.21, "DD-r²SCAN": 11.13, "r²SCAN": 11.25}, "bulk_modulus_GPa": {"HSE06": 215, "DD-r²SCAN": 227, "r²SCAN": 214}, "elastic_constants_in_HSE06_GPa": {"C11": 370, "C12": 141, "C13": 105, "C22": 415, "C23": 132, "C25": 3, "C33": 406, "C35": 3, "C44": 95, "C46": -2, "C55": 88, "C66": 130}, "band_gap_eV": {"HSE06": 5.63, "DD-r²SCAN": 6.36, "r²SCAN": 4.47}, "gap_under_pressure_meV_per_GPa": {"HSE06": 10.9, "DD-r²SCAN": 13.5, "r²SCAN": 13.0}, "dipole_to_add_per_unit_charge_for_the_conduction_band_in_HSE06_eV": [-0.3, 3.6, 4.3, 0.0, 0.6, 0.0]}, "states": [{"charge": -1, "net_spin_μB": 0, "structure_in_HSE06": {"point_group_within_0.1_Å": "1", "in_words": "One H lies between the sites, with 1 O at 0.97 Å. One O lies between the sites, with 1 O at 1.45 Å and 1 Zr at 2.13 Å. A site of Hf, which in the perfect crystal has 7 neighbours at a mean 2.15 Å, is empty, with 6 O at 2.13 to 2.50 Å from its middle. A site of O, which in the perfect crystal has 3 neighbours at a mean 2.11 Å, is empty, with 1 Zr at 2.21 Å and 1 Hf at 2.29 Å from its middle. The host's other largest moves are O by 0.39 Å.", "nearest_atoms_Å": ["O 0.27 0.55 -0.77", "H 0.18 -0.44 1.39", "O 0.68 0.04 2.07", "O 1.71 0.35 -0.84", "O -1.25 -1.90 1.38", "Zr 0.04 1.77 -2.51", "Hf -2.53 1.84 0.17", "O 1.55 -2.33 1.44", "O 1.46 -2.39 -1.31", "O -1.49 -2.04 -1.33"]}, "Bader_charges_and_volumes_in_HSE06": "H +0.65 e and 1.7 Å³; O -0.66 e and 13.7 Å³; the perfect host's Hf +2.78 e and 9.7 Å³; the perfect host's O -1.38 e and 11.9 Å³; the perfect host's Zr +2.74 e and 9.8 Å³", "elastic_dipole_eV": {"HSE06": [-1.7, 9.5, 12.5, 2.8, -2.0, -1.6], "DD-r²SCAN": [-1.6, 9.8, 12.6, 2.8, -2.2, -1.6], "r²SCAN": [-1.7, 9.4, 12.1, 2.7, -2.2, -1.5]}, "relaxation_volume_Å3": {"HSE06": 4.7, "DD-r²SCAN": 4.8, "r²SCAN": 4.7}, "relaxation_volume_with_the_Fermi_level_at_the_conduction_band_Å3": {"HSE06": 3.0, "DD-r²SCAN": 2.6, "r²SCAN": 2.7}, "slopes_of_the_formation_energy": {"meV_per_%_of_biaxial_strain": {"(0 0 1)": {"HSE06": -6, "DD-r²SCAN": -6, "r²SCAN": -5}}, "meV_per_%_of_strain_under_uniaxial_stress": {"[1 0 0]": {"HSE06": 65, "DD-r²SCAN": 68, "r²SCAN": 67}}}}, {"charge": -3, "net_spin_μB": 0, "structure_in_HSE06": {"point_group_within_0.1_Å": "1", "in_words": "One H lies between the sites, with 1 O at 0.96 Å. A site of Hf, which in the perfect crystal has 7 neighbours at a mean 2.15 Å, is empty, with 1 O at 2.08 Å and 6 O at 2.25 to 2.47 Å from its middle. The host's other largest moves are O by 0.39 Å.", "nearest_atoms_Å": ["H -0.24 0.47 -0.17", "O -0.63 1.29 -0.50", "O -1.29 -1.50 1.49", "O 2.04 0.64 -0.67", "O 1.54 -1.94 1.55", "O 1.47 -2.02 -1.19", "O 0.76 0.52 2.38", "O -1.47 -1.59 -1.20"]}, "Bader_charges_and_volumes_in_HSE06": "H +0.64 e and 2.5 Å³", "elastic_dipole_eV": {"HSE06": [3.2, 12.4, 14.4, 0.0, -0.4, -0.2], "DD-r²SCAN": [3.6, 12.2, 14.4, 0.2, -0.6, -0.4], "r²SCAN": [3.0, 11.1, 13.7, 0.1, -0.6, -0.3]}, "relaxation_volume_Å3": {"HSE06": 7.1, "DD-r²SCAN": 7.0, "r²SCAN": 6.8}, "relaxation_volume_with_the_Fermi_level_at_the_conduction_band_Å3": {"HSE06": 1.9, "DD-r²SCAN": 0.5, "r²SCAN": 0.5}, "slopes_of_the_formation_energy": {"meV_per_%_of_biaxial_strain": {"(0 0 1)": {"HSE06": -72, "DD-r²SCAN": -71, "r²SCAN": -58}}, "meV_per_%_of_strain_under_uniaxial_stress": {"[1 0 0]": {"HSE06": 27, "DD-r²SCAN": 26, "r²SCAN": 27}}}}], "levels": [{"transition": "(-1/-3)", "above_the_valence_band_eV": {"HSE06": 1.68, "DD-r²SCAN": 1.94, "r²SCAN": 0.8}, "growth_of_its_distance_from_the_valence_band_meV_per_GPa": {"HSE06": 8, "DD-r²SCAN": 7, "r²SCAN": 6}, "growth_of_its_distance_from_the_conduction_band_meV_per_GPa": {"HSE06": 3, "DD-r²SCAN": 7, "r²SCAN": 7}}], "agreement_of_the_methods": "Each of the defect's volumes and slopes has 3 methods. Of the 9 that aren't close to zero, they agree on every sign, and their range is a median 12% of the largest size. They agree on the order of the charges' volumes.", "series_in_HSE06": {"hydrostatic_pressure": {"volume_change_%": [-1.5, 0.0, 1.5], "pressure_GPa": [3.38, 0.0, -3.06], "band_gap_eV": [5.668, 5.627, 5.598], "charge_-1": {"change_in_formation_energy_meV": [90, 0, -98], "mean_distance_from_H_to_its_1_nearest_O_Å": [0.974, 0.972, 0.971], "mean_distance_from_an_empty_site_of_Hf_to_its_neighbours_less_any_that_has_left_its_site_Å": [2.284, 2.314, 2.342]}, "charge_-3": {"change_in_formation_energy_meV": [139, 0, -142], "mean_distance_from_H_to_its_1_nearest_O_Å": [0.963, 0.963, 0.963], "mean_distance_from_an_empty_site_of_Hf_to_its_neighbours_Å": [2.312, 2.335, 2.36]}, "(-1/-3)_above_the_valence_band_eV": [1.7, 1.676, 1.654]}, "biaxial_strain_on_(0 0 1)": {"strain_%": [-2.0, -1.0, 0.0, 1.0, 2.0], "stress_GPa": [-10.21, -4.89, 0.0, 4.36, 8.01], "volume_change_per_unit_strain": 1.42, "band_gap_eV": [5.648, 5.638, 5.627, 5.625, 5.643], "rise_of_the_valence_top_beyond_its_mean_slope_meV": [0, -1, 0, -4, -19], "charge_-1": {"change_in_formation_energy_meV": [-79, -14, 0, -24, -71], "mean_distance_from_H_to_its_1_nearest_O_Å": [0.98, 0.976, 0.972, 0.971, 0.97], "mean_distance_from_an_empty_site_of_Hf_to_its_neighbours_less_any_that_has_left_its_site_Å": [2.264, 2.288, 2.314, 2.34, 2.368]}, "charge_-3": {"change_in_formation_energy_meV": [35, 50, 0, -85, -178], "mean_distance_from_H_to_its_1_nearest_O_Å": [0.963, 0.963, 0.963, 0.963, 0.964], "mean_distance_from_an_empty_site_of_Hf_to_its_neighbours_Å": [2.298, 2.316, 2.335, 2.356, 2.379]}, "(-1/-3)_above_the_valence_band_eV": [1.733, 1.707, 1.676, 1.645, 1.622]}, "uniaxial_stress_along_[1 0 0]": {"strain_%": [-1.0, 0.0, 1.0], "stress_GPa": [-3.24, 0.0, 2.98], "volume_change_per_unit_strain": 0.55, "band_gap_eV": [5.607, 5.627, 5.648], "charge_-1": {"change_in_formation_energy_meV": [-72, 0, 57], "mean_distance_from_H_to_its_1_nearest_O_Å": [0.973, 0.972, 0.972], "mean_distance_from_an_empty_site_of_Hf_to_its_neighbours_less_any_that_has_left_its_site_Å": [2.302, 2.314, 2.325]}, "charge_-3": {"change_in_formation_energy_meV": [-34, 0, 22], "mean_distance_from_H_to_its_1_nearest_O_Å": [0.963, 0.963, 0.963], "mean_distance_from_an_empty_site_of_Hf_to_its_neighbours_Å": [2.327, 2.335, 2.344]}, "(-1/-3)_above_the_valence_band_eV": [1.695, 1.676, 1.658]}}, "run_times": ["HSE06 relaxation and search for lower states of the perfect supercell, in the DFT code (144 atoms): 38 s on one H100.", "HSE06 relaxation and search for lower states, in the DFT code (144 atoms): 47 s on one H100.", "HSE06 relaxations and searches for lower states under strain of the perfect supercell, in the DFT code, 2 runs (144 atoms): 71 to 140 s each on one H200.", "HSE06 relaxations and searches for lower states under strain of the perfect supercell, in the DFT code (144 atoms): 72 s on one H100.", "HSE06 relaxations and searches for lower states under strain, in the DFT code, 2 runs (144 atoms): 250 to 282 s each on one H200.", "HSE06 relaxation and search for lower states, in the DFT code (144 atoms): 45 s on one H200.", "DD-r²SCAN relaxation and search for lower states of the perfect supercell, in the DFT code (144 atoms): 51 s on one H100.", "DD-r²SCAN relaxation and search for lower states, in the DFT code, 2 runs (144 atoms): 51 to 55 s each on one H200.", "r²SCAN relaxation and search for lower states of the perfect supercell, in the DFT code (144 atoms): 185 s on 8 vCPUs (AMD EPYC).", "r²SCAN relaxation and search for lower states, in the DFT code, 2 runs (144 atoms): 207 to 222 s each on 8 vCPUs (AMD EPYC)."]}